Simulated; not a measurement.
{"title": "Diffusion of He through orthorhombic MoN, as an interstitial", "series": ["He in conducting nitrides, between the sites", "Light impurities in orthorhombic MoN, between the sites"], "method": "Plane-wave PAW DFT in VASP 6.6.1, in a neutral periodic cell of the ideal crystal, of fixed size, with no spin–orbit coupling. The supercells have no spin, though PBEsol tested the guest's main structures for a moment. The learned potentials PET-MAD-S 1.6 and PET-OMAD-S 1.0 proposed structures and shaped the optimiser's steps, and give none of the values. r²SCAN relaxed them with quicker settings: a coarse 2×2×2 k-mesh, a smearing of 0.2 eV, a cutoff of 400 eV, and softer PAW datasets, some with fewer semicore shells. Those also gave the guest's force constants, by central differences with the host held still. Its final energies are single points at 500 eV, with the recommended or harder datasets, on a 6×6×5 mesh in the coarse mesh's density (Harris's energy), extrapolated from a smearing of 0.1 eV to none. For those each structure was given any symmetry that it had within 0.1 Å, and stretched to those datasets' lattice, which was relaxed at 800 eV. r²SCAN+rVV10, PBEsol and RPBE gave single points at those structures on the coarse mesh, stretched to each one's own lattice (for r²SCAN+rVV10 only to first order, by the pressure), and take r²SCAN's correction for the mesh and its force constants. Each relaxed its own gases and elements.", "search": "Between them the potentials found 12 forms and tried 66 paths. r²SCAN's runs on those that could matter numbered 13 for single points, 1 for relaxations and 2 for searches for saddles. Each new saddle that converged was followed down to its ends. Twenty random cases were searched again, harder and from another seed but with the same potentials. They gave no path that was over 0.02 eV (1%) lower. The guest may push out a host atom that stays near, but the crystal has no other defect. In a real film, grain boundaries are often much faster than the lattice.", "definitions": "A migration barrier is the highest saddle of the lowest path found on which the guest can travel without end in those directions, over its lowest form. Directions are on the conventional cell's three axes. The diffusivity is a lone interstitial's, from harmonic transition-state theory for each hop found, summed over the crystal's network of them. It counts only the guest's own vibrations, and leaves out the host's, tunnelling, recrossing, expansion, melting and changes of phase. The theory fails where a barrier is under a few kT, and an error of 0.1 eV is 0.75 decades at 400 °C. The activation energy and D₀ are those of the tangent to ln D against 1/kT. The permeability is the interstitials' steady flux times a film's thickness, with 1 bar of each named gas on one side and no guest on the other. It assumes a dilute solution, surfaces in equilibrium with the gases, and that no compound of the guest forms, so under a reactive gas it's only a coefficient, to be scaled down to the guest's real activity. A relaxation volume is the defect's swelling of the crystal at a fixed shape: the rise in the cell's pressure times its volume, over the bulk modulus for an even scaling of the perfect crystal. A free crystal's can differ much where the crystal is anisotropic or its atoms shift under pressure, and a small one even in sign. The strain energy is roughly what the even swelling would release, and hasn't been taken off.", "known_errors": "We found no sound measurement for this sort of guest and host, so these values are unchecked. In tests, a still finer mesh moved barriers by up to 0.04 eV (3%) in eight cases, harder datasets at 600 eV by up to 0.01 eV (1%) in six, and a self-consistent density by as much in five. The fine mesh's own correction can be 0.2 eV (about 10%), so the path that the coarse one chose may not be quite the lowest. The cell's size wasn't tested. Relaxation volumes come from the coarse mesh, and were up to 12% off for five interstitials, and probably about 20% for copper's vacancy, though one doubtful test gave 50%. A hop that seemed to lie well under the highest had only one single point, which can miss its top.", "host": {"name": "orthorhombic MoN", "structure": "MnP type, a distortion of the NiAs stacking, as a model of the hexagonal δ phase, which is unstable at 0 K in r²SCAN", "space_group": "Pnma (62)", "r²SCAN lattice constants, Å": [5.625, 2.857, 5.024], "r²SCAN bulk modulus, under a uniform stretch with no relaxation, GPa": 370, "supercell": "96 sites, about 10 Å or more from their images", "formation energy, eV per atom": {"r²SCAN": -0.5, "r²SCAN+rVV10": -0.58, "PBEsol": -0.61, "RPBE": -0.23}, "r²SCAN mean Bader charges, e": {"Mo": 1.46, "N": -1.46}}, "traps": "In r²SCAN, the Mo vacancy binds this guest by 3.03 eV. In r²SCAN, the N vacancy binds this guest by 0.68 eV. With vacancies in equilibrium, r²SCAN has at most about 10^-16 of the guests as interstitials at 400 °C. So a measured diffusivity would be that much lower, unless the guest moves faster with vacancies, which wasn't calculated. Such traps lower the effective diffusivity, but not the steady permeation by interstitials.", "values": {"migration barrier along [0 1 0], eV": {"static": {"r²SCAN": 0.99, "r²SCAN+rVV10": 1.05, "PBEsol": 1.15, "RPBE": 0.91}, "with zero-point energies": {"r²SCAN": 0.96, "r²SCAN+rVV10": 1.02, "PBEsol": 1.11, "RPBE": 0.88}}, "migration barrier in all three dimensions, eV": {"static": {"r²SCAN": 1.7, "r²SCAN+rVV10": 1.74, "PBEsol": 1.61, "RPBE": 1.5}, "with zero-point energies": {"r²SCAN": 1.67, "r²SCAN+rVV10": 1.71, "PBEsol": 1.58, "RPBE": 1.47}}, "agreement": "r²SCAN, r²SCAN+rVV10, PBEsol and RPBE put the lowest static barrier from 0.91 to 1.15 eV, a spread of 24% of r²SCAN's value.", "diffusivity in the fastest direction": {"direction, in r²SCAN at 400 °C": "along [0 1 0]", "log₁₀ D, with D in m²/s": {"100 °C": {"r²SCAN": -19.8, "r²SCAN+rVV10": -20.6, "PBEsol": -21.9, "RPBE": -18.7}, "400 °C": {"r²SCAN": -13.8, "r²SCAN+rVV10": -14.3, "PBEsol": -15.0, "RPBE": -13.3}, "800 °C": {"r²SCAN": -11.1, "r²SCAN+rVV10": -11.4, "PBEsol": -11.8, "RPBE": -10.7}}, "activation energy at 400 °C, eV": {"r²SCAN": 0.99, "r²SCAN+rVV10": 1.05, "PBEsol": 1.14, "RPBE": 0.91}, "log₁₀ D₀ at 400 °C, with D₀ in m²/s": {"r²SCAN": -6.4, "r²SCAN+rVV10": -6.4, "PBEsol": -6.4, "RPBE": -6.4}}, "diffusivity in the slowest direction": {"direction, in r²SCAN at 400 °C": "along [0 0 1]", "log₁₀ D, with D in m²/s": {"100 °C": {"r²SCAN": -28.9, "r²SCAN+rVV10": -29.5, "PBEsol": -27.7, "RPBE": -26.3}, "400 °C": {"r²SCAN": -18.7, "r²SCAN+rVV10": -19.0, "PBEsol": -18.0, "RPBE": -17.2}, "800 °C": {"r²SCAN": -14.0, "r²SCAN+rVV10": -14.2, "PBEsol": -13.6, "RPBE": -13.0}}, "activation energy at 400 °C, eV": {"r²SCAN": 1.7, "r²SCAN+rVV10": 1.74, "PBEsol": 1.61, "RPBE": 1.5}, "log₁₀ D₀ at 400 °C, with D₀ in m²/s": {"r²SCAN": -6.0, "r²SCAN+rVV10": -6.0, "PBEsol": -6.0, "RPBE": -6.0}}, "log₁₀ of the permeability in the fastest direction, in atoms m⁻¹ s⁻¹": {"under He": {"100 °C": {"r²SCAN": -55.6, "r²SCAN+rVV10": -56.8, "PBEsol": -65.3, "RPBE": -60.8}, "400 °C": {"r²SCAN": -23.9, "r²SCAN+rVV10": -24.6, "PBEsol": -29.3, "RPBE": -26.8}, "800 °C": {"r²SCAN": -9.2, "r²SCAN+rVV10": -9.6, "PBEsol": -12.6, "RPBE": -11.1}}}}, "the lowest form, in r²SCAN": {"form": "The guest lies 1.79 Å from the nearest site, which is one of N.", "guest's nearest atoms' distances, Å": {"N": [1.92, 1.92, 1.95, 2.06], "Mo": [1.98, 1.99, 2.11]}, "guest's Bader charge, e": -0.09, "guest's Bader volume, Å³": 3.0, "quanta of the guest's vibrations, meV": [96, 108, 114], "relaxation volume, Å³": 6.0, "strain energy of the fixed cell, eV": 0.04, "atoms around the guest (x y z from it, Å)": "N 0.73 -1.49 0.97; N 0.65 1.54 0.95; N 0.87 0.03 -1.74; Mo -0.68 -1.58 -0.97; Mo -0.70 1.61 -0.94; N -2.06 0.00 0.04; Mo -0.71 -0.02 1.99; Mo 2.14 -1.37 -0.63; Mo 2.13 1.40 -0.65; Mo 2.11 0.08 1.62; Mo -0.69 0.07 -3.14; N 0.84 2.87 -1.63; N 0.84 -2.88 -1.63; Mo -0.68 -2.79 1.87; N -1.99 -2.82 0.11"}, "the highest saddle for travel along [0 1 0], in r²SCAN": {"on a hop in which": "the guest moves 2.19 Å", "form": "The guest lies 1.55 Å from the nearest site, which is one of N.", "guest's nearest atoms' distances, Å": {"Mo": [1.83, 1.83], "N": [1.86, 1.86]}, "guest's Bader charge, e": -0.08, "guest's Bader volume, Å³": 3.3, "quanta of the guest's vibrations across the path, meV": [111, 138], "relaxation volume, Å³": 9.0, "strain energy of the fixed cell, eV": 0.1, "atoms around the guest (x y z from it, Å)": "Mo 0.03 0.84 1.62; Mo -0.03 -0.84 -1.62; N 1.55 -0.80 0.63; N -1.55 0.80 -0.63; N 1.28 2.13 0.39; N -1.28 -2.13 -0.39; N -1.42 -0.69 2.10; N 1.42 0.69 -2.10; Mo 0.03 -2.22 1.41; Mo -0.03 2.22 -1.41; Mo -2.82 0.66 1.08; Mo 2.82 -0.66 -1.08; Mo 2.82 0.78 1.14; Mo -2.82 -0.78 -1.14; N -1.51 2.15 2.12; N 1.51 -2.15 -2.12; N -1.51 -0.76 -3.02; N 1.51 0.76 3.02"}, "the highest saddle for travel in all three dimensions, in r²SCAN": {"on a hop in which": "the guest moves 2.2 Å", "form": "The guest lies 1.43 Å from the nearest site, which is one of Mo.", "guest's nearest atoms' distances, Å": {"N": [1.77, 1.97], "Mo": [1.77, 1.77]}, "guest's Bader charge, e": -0.08, "guest's Bader volume, Å³": 3.1, "quanta of the guest's vibrations across the path, meV": [124, 142], "relaxation volume, Å³": 8.5, "strain energy of the fixed cell, eV": 0.09, "atoms around the guest (x y z from it, Å)": "N 1.34 -0.02 -1.16; Mo -0.27 -1.75 0.06; Mo -0.27 1.75 0.08; N -1.76 -0.03 0.87; Mo -0.23 -0.10 2.34; N 1.23 1.45 1.55; N 1.29 -1.48 1.53; N -1.49 1.41 -1.71; Mo -0.15 0.05 -2.74; N -1.52 -1.44 -1.78; Mo 2.61 1.46 -0.29; Mo 2.60 -1.50 -0.26; N 1.10 2.86 -0.98; N 1.09 -2.89 -0.98; Mo -3.03 1.34 -0.20; Mo -3.03 -1.38 -0.24"}, "path": {"about": "These hops can be repeated without end, with any steps between forms that differ by under 0.35 Å, which are taken to have no barrier and aren't listed. Energies here are r²SCAN's with the quicker settings, which can be 0.1 eV or more off, over form A, which is the lowest. A form with no energy wasn't fully relaxed in DFT, and its shape may be a learned potential's.", "forms": {"A": {"energy, eV": 0.0, "form": "The guest lies 1.79 Å from the nearest site, which is one of N.", "guest's nearest atoms' distances, Å": {"N": [1.92, 1.92, 1.95, 2.06], "Mo": [1.98, 1.99, 2.11]}}}, "hops": [{"from": "A", "to": "A", "in which": "the guest moves 2.19 Å", "top, eV": 0.99}]}, "run_times": ["a perfect crystal, relaxed in r²SCAN in VASP, 3 runs (1 to 8 atoms): 80 to 1,858 s each on 32 vCPUs (AMD EPYC).", "a perfect crystal, relaxed in PBEsol in VASP, 2 runs (1 to 8 atoms): 40 to 996 s each on 32 vCPUs (AMD EPYC).", "a perfect crystal, relaxed in RPBE in VASP, 2 runs (1 to 8 atoms): 49 to 1,323 s each on 32 vCPUs (AMD EPYC).", "a perfect crystal, relaxed in r²SCAN+rVV10 in VASP, 2 runs (1 to 8 atoms): 50 to 1,572 s each on 32 vCPUs (AMD EPYC).", "a reference gas, relaxed in r²SCAN in VASP, with its vibrations, 2 runs (1 to 2 atoms): 48 to 351 s each on 16 vCPUs (AMD EPYC).", "a reference gas, relaxed in PBEsol in VASP, with its vibrations, 2 runs (1 to 2 atoms): 33 to 131 s each on 16 vCPUs (AMD EPYC).", "a reference gas, relaxed in RPBE in VASP, with its vibrations, 2 runs (1 to 2 atoms): 43 to 185 s each on 16 vCPUs (AMD EPYC).", "a reference gas, relaxed in r²SCAN+rVV10 in VASP, with its vibrations, 2 runs (1 to 2 atoms): 65 to 1,448 s each on 16 vCPUs (AMD EPYC).", "single points in r²SCAN and r²SCAN+rVV10 in VASP, with Bader charges by critic2, and r²SCAN's levels on the fine mesh, 4 runs (96 to 97 atoms): 3,830 to 6,784 s each on 32 vCPUs (AMD EPYC, Intel Xeon).", "a PBEsol single point in VASP, on the coarse mesh, 4 runs (96 to 97 atoms): 422 to 681 s each on 16 vCPUs (AMD EPYC).", "a RPBE single point in VASP, on the coarse mesh, 4 runs (96 to 97 atoms): 532 to 901 s each on 16 vCPUs (AMD EPYC).", "a search for forms and paths with the learned potential PET-MAD-S 1.6, which only proposes structures (97 atoms): 399 s on 8 vCPUs (Intel Xeon).", "a search for forms and paths with the learned potential PET-OMAD-S 1.0, which only proposes structures (97 atoms): 479 s on 8 vCPUs (AMD EPYC).", "the choice of the next runs, with any further paths from the learned potential PET-MAD-S 1.6, 4 runs: 1 to 3 s each on 4 vCPUs (AMD EPYC, Intel Xeon).", "a r²SCAN single point in VASP, to screen a proposed structure, 13 runs (97 atoms): 393 to 1,004 s each on 16 vCPUs (AMD EPYC, Intel Xeon).", "a r²SCAN relaxation in VASP, with the guest's force constants (97 atoms): 4,727 s on 32 vCPUs (AMD EPYC).", "a r²SCAN search for a saddle in VASP, with the guest's force constants and a descent to its ends, 2 runs (97 atoms): 4,373 to 8,027 s each on 32 vCPUs (AMD EPYC, Intel Xeon).", "PBEsol single points in VASP, with and without spin, 2 runs (97 atoms): 944 to 1,018 s each on 16 vCPUs (AMD EPYC, Intel Xeon)."]}